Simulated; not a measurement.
{"formula": "Zr2MnRu5B2", "space_group": "P4/mbm", "property": "plasma frequency and Fermi velocity", "method": {"name": "r²SCAN", "program": "The DFT code and BoltzTraP2 26.3.1", "known_error": "In our tests on 28 metals, its plasma frequencies missed the measured ones by 13% in the median and were mostly too high, most of all in the magnets Fe and FeSn, at 1.7 and 2.6 times the measured."}, "notes": ["BoltzTraP2 interpolated the bands from 220 irreducible k-points. The sums over the Fermi surface are at 300 K, without spin–orbit coupling. The plasma frequency is Drude's, unscreened. All electrons are taken to have one mean free path λ, which isn't calculated. Correlations that make electrons heavier are left out.", "These are the figures of the magnetic order that is given, and can change much with that order.", "The remaining notes are on the crystal's structure and ground state.", "A non-collinear magnetic order, of which none was calculated, may be lower.", "r²SCAN can give a metal moments that are too large, or that the real one lacks, and can choose the wrong order."], "caution": "The crystal's structure or ground state is in some doubt; see the notes after the results.", "values": {"plasma_frequency_eV": 2.75, "rms_fermi_velocity_1e5_m_per_s": 2.73, "resistivity_times_mean_free_path_1e-16_ohm_m2": 20.5, "lowest_plasma_frequency_eV": 2.68, "highest_plasma_frequency_eV": 2.78, "resistivity_times_mean_free_path_along_best_axis_1e-16_ohm_m2": 18.7, "resistivity_times_mean_free_path_along_worst_axis_1e-16_ohm_m2": 21.5, "spin_polarisation_of_current_percent": -20}, "structure": {"cell": {"a": 9.307, "c": 3.07}, "sites": [["Zr", "4g", 0.176, 0.676, 0], ["Mn", "2a", 0, 0, 0], ["Ru", "2c", 0, 0.5, 0.5], ["Ru", "8j", 0.0711, 0.2149, 0.5], ["B", "4g", 0.3763, 0.8763, 0]], "relaxed_in": "r²SCAN", "starting_structure": "a guess, made by putting other elements into another crystal's structure, and relaxing or resizing it with learned potentials"}, "ground_state": {"method": "r²SCAN", "program": "dft", "energy_above_hull_meV_per_atom": 0, "magnetic_order": "ferromagnetic", "kind_of_order_is_decided_in_this_method": false}, "notes_on_the_results": {"notes": ["The plasma frequency is 2.78 eV in the ab plane and 2.68 along c, with a root mean square of 2.75.", "The resistivity times λ is 21.5 × 10⁻¹⁶ Ω m² in the ab plane and 18.7 along c, with a harmonic mean of 20.5.", "The mean plasma frequency is 1.74 eV for the majority spin and 2.13 eV for the minority spin, which add in squares. In these sums the two spins have 0.32 and 0.20 states per eV and atom, with root-mean-square velocities of 2.19 and 3.43 × 10⁵ m/s. With one relaxation time, the current's spin polarisation is 20%, in favour of the minority spin.", "The remaining notes are on the crystal's structure and ground state.", "The magnetic order is undecided, since the lowest states are too close to rank with confidence."]}, "run_times": {"this_property": ["r²SCAN single point with band energies, 5 runs (20 atoms, 400 k-points, spin-polarised): from 28 s (bands at 45 k-points) to 94 s (bands at 320 k-points) on 16 vCPUs (AMD EPYC), summing to 4.8 min.", "BoltzTraP2, band interpolation and Boltzmann transport, 3 runs (20 atoms): from 6 s (27 bands, 45 irreducible k-points) to 8 s (30 bands, 220 irreducible k-points) on 4 vCPUs (AMD EPYC), summing to 21 s.", "Together these used 79 vCPU-minutes."]}}